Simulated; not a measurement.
{"reaction": "TaI5 + HCOOH → Ta(HCOO)I4 + HI", "what": "Protolysis in the gas: the HCOO of HCOOH takes the place of I on Ta, and that leaves with its H.", "abbreviations": {"HCOO": "formate"}, "about": "One reaction of two uncharged molecules in the gas. The first is a precursor for atomic layer or chemical vapour deposition, a fragment of one or the product of its earlier exchanges, and the other a co-reactant, etchant, by-product or radical that it may meet. Such reactions run where doses overlap, and are only analogues of those on a surface. The reaction was listed by rule, so the same pair may react faster in another way, and its molecules may never have been made. Each is taken as a monomer, though some, such as BH3 and many of Al's, dimerise. Formulas show which atoms are joined, and no multiple bonds.", "method": {"program": "PySCF 2.15.1, in Gaussian basis sets with density fitting. Elements beyond Kr have scalar-relativistic core potentials, and lighter ones no relativity.", "search": "The learned potential OrbMol-v2 searched each molecule's shapes, conformers and spins. It sought the path from random guesses with the bonds half made, and by drawing the free molecules together, and followed each saddle down on both sides. Isomers of one complex are taken to interconvert freely.", "structures": "The lowest few forms of each molecule and the lowest path's saddles were relaxed in ωB97X-D3(BJ), in def2-TZVP with def2-SVP on C and H. So were that path's intermediates, and the reactants' complex and the deepest one where the potential binds them by over 34 kJ/mol, in one whole spin. That functional also gave the harmonic vibrations (by finite differences), the dipoles, the Mayer bond orders and the Hirshfeld charges, whose free atoms are spherical, spin-restricted Hartree–Fock ones.", "energies": "Single points on those structures in def2-TZVPD, with no counterpoise correction. ωB97M-V is the main method, and each molecule has the spin that is lowest in it. Open shells are unrestricted, and so is a singlet saddle, pair's complex or molecule with a partly filled d shell, where ωB97X-D3(BJ) finds that lower. Those states were tested for stability only in that functional, from which the others start. The d⁰ molecules of Cr, Ru and Os were tested too, unless a doubt says otherwise, but are taken as open shells only where all four functionals prefer that by 8 kJ/mol or more, since exact exchange favours it. Other singlet molecules are restricted and untested. r²SCAN has no exact exchange, and usually puts barriers too low. Spin–orbit coupling is left out, but for the levels of free O, OH and halogen atoms, which are from separate first-order PBE0 runs in our DFT code.", "CCSD(T)": "On restricted Hartree–Fock orbitals with a frozen core, in def2-TZVPP, plus MP2's change on going to def2-QZVPP. It isn't extrapolated to a complete basis. Transition metals' outer s and p shells, and the d shells of Ga to Br and In to I, are correlated in these valence bases with no counterpoise correction, which overbinds their saddles and complexes (by up to 26 kJ/mol, or 39%, in a few tests in MP2).", "thermal_terms": "Ideal gases at 1 bar, of rigid rotors with unscaled harmonic vibrations, each in one conformer. The entropy of modes under about 100 cm⁻¹ is damped by Grimme's formula. All the methods share these terms."}, "known_errors": ["Against measurements on small molecules, ωB97M-V missed three of our five marks. Its reaction enthalpies are off by 7 kJ/mol on average (8%) in 27 cases with no transition metal, which passed, and by 20 (24%) in 14 with one, which missed. Its 16 rates of abstraction are off threefold on average, which passed. Its 12 other rates are off twentyfold, and their changes between like cases by 106%, which missed. The worst are its only two of transition metals: Ti(NMe2)4 with NH3 is ten million times too slow, for no known reason, and Fe(CO)4 with H2, which changes spin, 20,000 times too fast. Its 20 activation energies are off by 7 kJ/mol (42%), which missed. In that order CCSD(T), which lacks that Ti case, is off by 6%, 16%, elevenfold, eightfold and 21%. Four more cases have no calculated rate. Nearly all the rates are of silanes and germanes, and none is of Mo, W, Ru, Rh or Ir, nor of an exchange between centres, a silylation, an addition to an oxo or a transfer of O.", "In 47 random cases with a rate, most of them small, a separate search from other random starts gave one over ten times higher in 1 (2%), by 300,000 times, and over ten times lower in 2.", "DFT refines only the potential's lowest saddle for a stage, unless that fails. "], "molecules": {"TaI5": {"spin": "singlet", "reacting_bonds": ["Ta–I 2.61 Å, order 1.26"], "charges_e": ["Ta +0.34"], "dipole_D": 0.01, "symmetry_number": 6}, "HCOOH": {"spin": "singlet", "reacting_bonds": ["H–O 0.97 Å, order 0.95"], "dipole_D": 1.52, "symmetry_number": 1}, "Ta(HCOO)I4": {"spin": "singlet", "reacting_bonds": ["Ta–O 2.18 Å, order 0.58; summed over that group's 2 donor atoms, 1.14"], "charges_e": ["Ta +0.45"], "dipole_D": 0.98, "symmetry_number": 2}, "HI": {"spin": "singlet", "reacting_bonds": ["H–I 1.61 Å, order 0.99"], "dipole_D": 0.51, "symmetry_number": 1}}, "reaction_enthalpy_at_298_K_kJ_mol": {"ωB97M-V": -33.3, "PW6B95-D3(BJ)": -16.7, "PBE0-D3(BJ)": -10.7, "r²SCAN-D4": -29.9, "CCSD(T)": -28.6, "range": "22.6 kJ/mol, 95% of their mean size", "signs": "agree"}, "of_which_zero_point_kJ_mol": -12.7, "reaction_entropy_at_298_K_J_mol_K": -21.4, "ωB97M-V_reaction_free_energy_at_1_bar_kJ_mol": {"100 °C": -25.5, "200 °C": -23.8, "300 °C": -22.3, "400 °C": -20.9}, "paths": [{"whole_spin": "singlet", "tries": 192, "path": "The lowest found, which DFT didn't confirm whole, so it has no rate. A lower one may exist.", "stages": [{"no_saddle_in_DFT": "The potential has one between the reactants' complex and the products' complex. DFT converged one from it, but its descents didn't reach those minima.", "electronic_energy_of_the_potentials_saddle_over_the_free_reactants_kJ_mol": {"ωB97M-V": -21.4, "PW6B95-D3(BJ)": -11.5, "PBE0-D3(BJ)": -5.8, "r²SCAN-D4": -13.9, "range": "15.6 kJ/mol, 119% of their mean size", "signs": "agree"}}], "lowest_complexes_found": [{"what": "the reactants' complex", "enthalpy_over_the_free_reactants_at_298_K_kJ_mol": {"ωB97M-V": -75.6, "PW6B95-D3(BJ)": -71.1, "PBE0-D3(BJ)": -69.9, "r²SCAN-D4": -70.1, "range": "5.7 kJ/mol, 8% of their mean size", "signs": "agree"}, "entropy_at_298_K_J_mol_K": -159.8, "parting": ["Ta–I 2.75 Å, order 0.95", "H–O 0.99 Å, order 0.86"], "forming": ["Ta–O 2.24 Å, order 0.36", "H–I 2.42 Å, order 0.15"], "charge_on_the_first_reactants_atoms_e": -0.18}]}], "run_times": ["search over shapes, conformers and spins, with the learned potential OrbMol-v2, 4 runs (2 to 9 atoms): 7 to 37 s each on 4 vCPUs (AMD EPYC, Intel Xeon).", "ωB97X-D3(BJ) relaxations and vibrations, and single points in four functionals, in PySCF (6 atoms): 1,069 s on 8 vCPUs (AMD EPYC).", "ωB97X-D3(BJ) relaxations and vibrations, and single points in four functionals, in PySCF, 2 runs (2 to 5 atoms): 11 to 63 s each on 4 vCPUs (AMD EPYC).", "ωB97X-D3(BJ) relaxations and vibrations, and single points in four functionals, in PySCF (9 atoms): 2,441 s on 16 vCPUs (AMD EPYC).", "search for a reaction's path, with the learned potential OrbMol-v2, 2 runs (11 atoms): 287 to 416 s each on 16 vCPUs (AMD EPYC).", "ωB97X-D3(BJ) saddle search and vibrations, and single points in four functionals, in PySCF (11 atoms): 8,057 s on 16 vCPUs (AMD EPYC).", "ωB97X-D3(BJ) relaxation of a complex, its vibrations, and single points in four functionals, in PySCF (11 atoms): 2,502 s on 16 vCPUs (AMD EPYC).", "CCSD(T) in a triple-zeta basis, and MP2 in that and a quadruple-zeta one, in PySCF, 2 runs (6 to 9 atoms): 3,998 to 6,627 s each on 32 vCPUs (AMD EPYC).", "CCSD(T) in a triple-zeta basis, and MP2 in that and a quadruple-zeta one, in PySCF, 2 runs (2 to 5 atoms): 5 to 26 s each on 4 vCPUs (AMD EPYC)."]}